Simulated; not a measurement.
{"series": "Thermal ALD on γ-TiAl(110) with AlH(CH3)2", "what_changes": "the metal's precursor", "about": "These values are gathered from the members' own records, and the series may have further members that aren't given here. A pair of members is compared in the methods that have both. The methods disagree on it if two put it in opposite orders, each by more than any stated margin, and it's otherwise too close to tell if one is within that margin. Signs are counted likewise. A percentage is null where the mean size is within the margin. Agreement between methods doesn't show that they're right.", "quantities": [{"quantity": "the lowest temperature at which the precursor by itself goes on depositing its metal, or a carbide, nitride, oxide or phosphide of it, in K", "methods_and_checks": ["Our own mean-field simulations of thermal ALD on one face of the film, every 25 °C from 50 to 650 °C, with rate constants from plane-wave DFT: rev-vdW-DF2's structures and vibrations, and each functional's single points. Doses are 10 Pa of the precursor for 2 s and 100 Pa of each co-reactant for 10 s. optB88-vdW is close kin to rev-vdW-DF2, and RPBE has no dispersion, which can give a molecule a false barrier to landing. The model has only the film's own surface and buries free carbon only where a quantity says so, so it can miss the decomposition that ends a real window. It assumes that by-products never return, so that an uphill cycle can run, that a dose of Si or B limits itself, and that just one layer of a compound film can react in a cycle, and mixes freely. It also assumes that H and a co-reactant's own species don't crowd the precursor's, though in DFT's layers they do. Many windows rest on that, so a note gives rev-vdW-DF2's value with shared crowding where it differs. Each cycle has its own list of steps, whose choice can change a carbon-bearing precursor's growth hundreds of times, and decide whether there is any. A full layer can jam, since a step's products need their whole size in it, which can give a false lack of growth. Growth can be very sensitive to those sizes: making one residue 7% smaller cut one cycle's a hundredfold, and giving fragments that differ only in H their own sizes, in place of one, moved some onsets by over 200 K, in several functionals alike. Growth counts as the film's where it's near its composition, the precursor doesn't go on depositing with its residues, and no one foreign solid stays favoured, with over one atom a nm² of its foreign elements on the face, through all the doses (in unlimited growth, the precursor's) of the last cycle, or of most of the last ones where they swing. One usually is after some dose, so a real film may be impure. Growth doesn't count as self-limited where a longer dose of the precursor, or of a co-reactant with Al or Zn, was found to raise the deposit steeply, to several layers. All four functionals put every checked deposition from a halide, a carbonyl or RuO4 too far uphill, by about half of its enthalpy's mean size, so a lack of growth, or etching, may be false even where they agree. This model missed our pass mark against published processes (70% of each outcome right, and temperatures within 50 K, better than guessing their median and 75% in order). So did an earlier version, whose cases guided its changes. It ran at its own doses, on flat faces, and is fitted to no case, but wasn't built blind to any. Growth counted, self-limited or not, at any temperature that the paper tried, unless one foreign solid stayed favoured. The figures are rev-vdW-DF2's. Its new cases are too few for a pass. Of 6 processes that grew the metal, it grew it in 3, but all of those are just old cases with one more dose. In 6 that grew an oxide or a nitride, it grew no metal, but nothing else either. For 7 precursors, its temperatures of decomposition were a mean 219 K from the published ones (42% of the absolute temperature; +162 K with its sign), or 120 K (23%; +40 K) if their carbon can become graphite, against 85 K for guessing their median. Many of the published ones are only upper bounds, and one is disputed. On the old cases, which are no test of the changes, it grew the metal in 19 of the 24 that did (RPBE in 4, and rev-vdW-DF2 in 2 if every adsorbate crowds every other), and wrongly in 3 of the 11 that didn't. It was off by 78 K (16%; +58 K) in 18 lowest reported temperatures of growth, against 47 K for guessing, and by 267 K (50%; +255 K) in 8 of decomposition, or 126 K (24%; +37 K) with graphite, against 86 K. Temperatures outside 50 to 650 °C count as those ends, and without graphite 9 of the 15 precursors didn't decompose below 650 °C. Most of the processes that grew the metal burn the ligands of Ru, Rh or Ir, and none confirms the model's growth from a chloride, or of a silicide or an aluminide. The model also missed our pass mark on published processes for Co, Cu, Ni, Pt, W and four nitrides, with no silicide or aluminide among them. They were listed beforehand, but the model was then changed after runs on closely related cycles, and a few weren't calculated. In rev-vdW-DF2 it grew the metal in 13 of 15 that did (7 if every adsorbate crowds every other, and 4 in RPBE), though two of those were only a Cu precursor's own decomposition. The count stayed at 13 until more of nitrogen's steps were added, which made it 14, but that came after these results had been seen, so the gain is no test. It grew the metal in just 2 of 12 more that had been set aside as poorer tests. It grew a conducting nitride in 2 of 10 that did, and only from 450 °C. Of 28 that gave an oxide, another nitride or nothing, it wrongly grew the conductor in 11 (4 with that crowding), and nothing in 14. With O₂ or O₃ as the only co-reactant, all 12 processes of Co, Cu, Ni and W really gave oxides, but it gave the metal in 7. It was off by a mean 122 K (23% of the absolute temperature; +89 K with its sign) in 11 lowest reported temperatures of growth, most of all on the nitrides, against 79 K for guessing their median. In 11 temperatures of decomposition, many only bounds and none on Cu or Ni, it was off by 264 K (51%; +264 K), or 135 K (26%; +84 K) with graphite, against 66 K. Those figures count as 650 °C the 2 that didn't grow below that, and the 7 that didn't decompose (1 with graphite)."], "members": [{"member": "Ti(C6H6)2", "note": "No temperature can be given in rev-vdW-DF2, r²SCAN+rVV10, optB88-vdW and RPBE. The precursor's carbon has no sink in the model's main runs, so any that stays shuts the face, and limits the growth by assumption. A lack of deposition by the precursor alone, or a window's upper end, is therefore no sign that it's stable. In the other limit, if its carbon can also become graphite with no barrier, which may be too easy, the precursor alone first goes on depositing at 325 °C in rev-vdW-DF2. Only bare C atoms and chains become graphite, so any other fragments can jam the face, and delay that by over 100 K. Near or below the simulated amounts of C*, DFT's layers rebuild the face or react, so their saturation is unsure, and a real face may go on reacting."}, {"member": "Ti(CH3)Cl3", "note": "No temperature can be given in rev-vdW-DF2 and optB88-vdW. With shared crowding, 523 K. Any metal from the precursor by itself grows at this compound face's rates, though it would soon cover the face, so such growth may be false. The precursor's carbon has no sink in the model's main runs, so any that stays shuts the face, and limits the growth by assumption. A lack of deposition by the precursor alone, or a window's upper end, is therefore no sign that it's stable. In the other limit, if its carbon can also become graphite with no barrier, which may be too easy, the precursor alone first goes on depositing at 175 °C in rev-vdW-DF2. Only bare C atoms and chains become graphite, so any other fragments can jam the face, and delay that by over 100 K. TiCl3 leaves as fast as its vapour pressure in the model allows at 200 °C in r²SCAN+rVV10. That rate is an upper bound, and the pressure can be several powers of ten off, so any etching, onset or end of growth there is unsure. Near or below the simulated amounts of C*, DFT's layers rebuild the face or react, so their saturation is unsure, and a real face may go on reacting."}, {"member": "Ti(CH3CH(CH3)O)4", "note": "No temperature can be given in rev-vdW-DF2, r²SCAN+rVV10, optB88-vdW and RPBE. The precursor's carbon has no sink in the model's main runs, so any that stays shuts the face, and limits the growth by assumption. A lack of deposition by the precursor alone, or a window's upper end, is therefore no sign that it's stable. In the other limit, if its carbon can also become graphite with no barrier, which may be too easy, the precursor alone still stops up to 650 °C in rev-vdW-DF2. Other residues, or fragments that don't reach bare C, can still shut the face, so that is no sign of stability either. Near or below the simulated amounts of C* and O*, DFT's layers rebuild the face or react, so their saturation is unsure, and a real face may go on reacting."}, {"member": "Ti(N(CH3)2)2Cl2", "note": "No temperature can be given in r²SCAN+rVV10 and RPBE. With shared crowding, 648 K. Any metal from the precursor by itself grows at this compound face's rates, though it would soon cover the face, so such growth may be false. The precursor's carbon has no sink in the model's main runs, so any that stays shuts the face, and limits the growth by assumption. A lack of deposition by the precursor alone, or a window's upper end, is therefore no sign that it's stable. In the other limit, if its carbon can also become graphite with no barrier, which may be too easy, the precursor alone first goes on depositing at 400 °C in rev-vdW-DF2. Only bare C atoms and chains become graphite, so any other fragments can jam the face, and delay that by over 100 K. Near or below the simulated amounts of C* and N*, DFT's layers rebuild the face or react, so their saturation is unsure, and a real face may go on reacting.", "rev-vdW-DF2": 873.0, "optB88-vdW": 773.0}, {"member": "Ti(N(CH3)2)3Cp", "note": "No temperature can be given in rev-vdW-DF2, r²SCAN+rVV10, optB88-vdW and RPBE. The precursor's carbon has no sink in the model's main runs, so any that stays shuts the face, and limits the growth by assumption. A lack of deposition by the precursor alone, or a window's upper end, is therefore no sign that it's stable. In the other limit, if its carbon can also become graphite with no barrier, which may be too easy, the precursor alone still stops up to 650 °C in rev-vdW-DF2. Other residues, or fragments that don't reach bare C, can still shut the face, so that is no sign of stability either. Near or below the simulated amounts of C*, DFT's layers rebuild the face or react, so their saturation is unsure, and a real face may go on reacting."}, {"member": "Ti(N(CH3)2)4", "note": "No temperature can be given in rev-vdW-DF2, r²SCAN+rVV10, optB88-vdW and RPBE. The precursor's carbon has no sink in the model's main runs, so any that stays shuts the face, and limits the growth by assumption. A lack of deposition by the precursor alone, or a window's upper end, is therefore no sign that it's stable. In the other limit, if its carbon can also become graphite with no barrier, which may be too easy, the precursor alone still stops up to 650 °C in rev-vdW-DF2. Other residues, or fragments that don't reach bare C, can still shut the face, so that is no sign of stability either. Near or below the simulated amounts of C* and N*, DFT's layers rebuild the face or react, so their saturation is unsure, and a real face may go on reacting."}, {"member": "TiBr4", "note": "None up to 923 K in rev-vdW-DF2, r²SCAN+rVV10, optB88-vdW and RPBE. TiBr3 leaves as fast as its vapour pressure in the model allows at 200 °C in r²SCAN+rVV10; 200 to 225 °C in optB88-vdW. That rate is an upper bound, and the pressure can be several powers of ten off, so any etching, onset or end of growth there is unsure."}, {"member": "TiCl4", "note": "None up to 923 K in rev-vdW-DF2, r²SCAN+rVV10, optB88-vdW and RPBE. TiCl3 leaves as fast as its vapour pressure in the model allows at 175 to 200 °C in rev-vdW-DF2; 200 °C in r²SCAN+rVV10; 225 °C in optB88-vdW. That rate is an upper bound, and the pressure can be several powers of ten off, so any etching, onset or end of growth there is unsure. Near or below the simulated amounts of Cl*, DFT's layers rebuild the face or react, so their saturation is unsure, and a real face may go on reacting."}, {"member": "TiCpCl3", "note": "No temperature can be given in rev-vdW-DF2, r²SCAN+rVV10, optB88-vdW and RPBE. The precursor's carbon has no sink in the model's main runs, so any that stays shuts the face, and limits the growth by assumption. A lack of deposition by the precursor alone, or a window's upper end, is therefore no sign that it's stable. In the other limit, if its carbon can also become graphite with no barrier, which may be too easy, the precursor alone first goes on depositing at 425 °C in rev-vdW-DF2. Only bare C atoms and chains become graphite, so any other fragments can jam the face, and delay that by over 100 K."}, {"member": "TiF4", "note": "None up to 923 K in rev-vdW-DF2, r²SCAN+rVV10, optB88-vdW and RPBE. AlF or AlF3 or TiF3 leaves as fast as its vapour pressure in the model allows at 275 to 300 and 375 °C in rev-vdW-DF2; 375 to 450 and 500 °C in r²SCAN+rVV10; 325 to 350 °C in optB88-vdW. That rate is an upper bound, and the pressure can be several powers of ten off, so any etching, onset or end of growth there is unsure."}, {"member": "TiI4", "note": "None up to 923 K in rev-vdW-DF2, r²SCAN+rVV10, optB88-vdW and RPBE. TiI3 (which is assumed to be as volatile as TiBr3) leaves as fast as its vapour pressure in the model allows at 200 to 225 °C in r²SCAN+rVV10; 200 to 225 °C in optB88-vdW. That rate is an upper bound, and the pressure can be several powers of ten off, so any etching, onset or end of growth there is unsure."}]}, {"quantity": "the lowest temperature at which one dose of the precursor by itself leaves a C atom a nm² in broken ligands, in K", "methods_and_checks": ["Our own mean-field simulations of thermal ALD on one face of the film, every 25 °C from 50 to 650 °C, with rate constants from plane-wave DFT: rev-vdW-DF2's structures and vibrations, and each functional's single points. Doses are 10 Pa of the precursor for 2 s and 100 Pa of each co-reactant for 10 s. optB88-vdW is close kin to rev-vdW-DF2, and RPBE has no dispersion, which can give a molecule a false barrier to landing. The model has only the film's own surface and buries free carbon only where a quantity says so, so it can miss the decomposition that ends a real window. It assumes that by-products never return, so that an uphill cycle can run, that a dose of Si or B limits itself, and that just one layer of a compound film can react in a cycle, and mixes freely. It also assumes that H and a co-reactant's own species don't crowd the precursor's, though in DFT's layers they do. Many windows rest on that, so a note gives rev-vdW-DF2's value with shared crowding where it differs. Each cycle has its own list of steps, whose choice can change a carbon-bearing precursor's growth hundreds of times, and decide whether there is any. A full layer can jam, since a step's products need their whole size in it, which can give a false lack of growth. Growth can be very sensitive to those sizes: making one residue 7% smaller cut one cycle's a hundredfold, and giving fragments that differ only in H their own sizes, in place of one, moved some onsets by over 200 K, in several functionals alike. Growth counts as the film's where it's near its composition, the precursor doesn't go on depositing with its residues, and no one foreign solid stays favoured, with over one atom a nm² of its foreign elements on the face, through all the doses (in unlimited growth, the precursor's) of the last cycle, or of most of the last ones where they swing. One usually is after some dose, so a real film may be impure. Growth doesn't count as self-limited where a longer dose of the precursor, or of a co-reactant with Al or Zn, was found to raise the deposit steeply, to several layers. All four functionals put every checked deposition from a halide, a carbonyl or RuO4 too far uphill, by about half of its enthalpy's mean size, so a lack of growth, or etching, may be false even where they agree. This model missed our pass mark against published processes (70% of each outcome right, and temperatures within 50 K, better than guessing their median and 75% in order). So did an earlier version, whose cases guided its changes. It ran at its own doses, on flat faces, and is fitted to no case, but wasn't built blind to any. Growth counted, self-limited or not, at any temperature that the paper tried, unless one foreign solid stayed favoured. The figures are rev-vdW-DF2's. Its new cases are too few for a pass. Of 6 processes that grew the metal, it grew it in 3, but all of those are just old cases with one more dose. In 6 that grew an oxide or a nitride, it grew no metal, but nothing else either. For 7 precursors, its temperatures of decomposition were a mean 219 K from the published ones (42% of the absolute temperature; +162 K with its sign), or 120 K (23%; +40 K) if their carbon can become graphite, against 85 K for guessing their median. Many of the published ones are only upper bounds, and one is disputed. On the old cases, which are no test of the changes, it grew the metal in 19 of the 24 that did (RPBE in 4, and rev-vdW-DF2 in 2 if every adsorbate crowds every other), and wrongly in 3 of the 11 that didn't. It was off by 78 K (16%; +58 K) in 18 lowest reported temperatures of growth, against 47 K for guessing, and by 267 K (50%; +255 K) in 8 of decomposition, or 126 K (24%; +37 K) with graphite, against 86 K. Temperatures outside 50 to 650 °C count as those ends, and without graphite 9 of the 15 precursors didn't decompose below 650 °C. Most of the processes that grew the metal burn the ligands of Ru, Rh or Ir, and none confirms the model's growth from a chloride, or of a silicide or an aluminide. The model also missed our pass mark on published processes for Co, Cu, Ni, Pt, W and four nitrides, with no silicide or aluminide among them. They were listed beforehand, but the model was then changed after runs on closely related cycles, and a few weren't calculated. In rev-vdW-DF2 it grew the metal in 13 of 15 that did (7 if every adsorbate crowds every other, and 4 in RPBE), though two of those were only a Cu precursor's own decomposition. The count stayed at 13 until more of nitrogen's steps were added, which made it 14, but that came after these results had been seen, so the gain is no test. It grew the metal in just 2 of 12 more that had been set aside as poorer tests. It grew a conducting nitride in 2 of 10 that did, and only from 450 °C. Of 28 that gave an oxide, another nitride or nothing, it wrongly grew the conductor in 11 (4 with that crowding), and nothing in 14. With O₂ or O₃ as the only co-reactant, all 12 processes of Co, Cu, Ni and W really gave oxides, but it gave the metal in 7. It was off by a mean 122 K (23% of the absolute temperature; +89 K with its sign) in 11 lowest reported temperatures of growth, most of all on the nitrides, against 79 K for guessing their median. In 11 temperatures of decomposition, many only bounds and none on Cu or Ni, it was off by 264 K (51%; +264 K), or 135 K (26%; +84 K) with graphite, against 66 K. Those figures count as 650 °C the 2 that didn't grow below that, and the 7 that didn't decompose (1 with graphite)."], "members": [{"member": "Ti(C6H6)2", "note": "None up to 923 K in RPBE. Perhaps lower in rev-vdW-DF2, r²SCAN+rVV10 and optB88-vdW. The precursor's carbon has no sink in the model's main runs, so any that stays shuts the face, and limits the growth by assumption. A lack of deposition by the precursor alone, or a window's upper end, is therefore no sign that it's stable. In the other limit, if its carbon can also become graphite with no barrier, which may be too easy, the precursor alone first goes on depositing at 325 °C in rev-vdW-DF2. Only bare C atoms and chains become graphite, so any other fragments can jam the face, and delay that by over 100 K. Near or below the simulated amounts of C*, DFT's layers rebuild the face or react, so their saturation is unsure, and a real face may go on reacting.", "rev-vdW-DF2": 323.0, "r²SCAN+rVV10": 323.0, "optB88-vdW": 323.0}, {"member": "Ti(CH3)Cl3", "note": "Any metal from the precursor by itself grows at this compound face's rates, though it would soon cover the face, so such growth may be false. The precursor's carbon has no sink in the model's main runs, so any that stays shuts the face, and limits the growth by assumption. A lack of deposition by the precursor alone, or a window's upper end, is therefore no sign that it's stable. In the other limit, if its carbon can also become graphite with no barrier, which may be too easy, the precursor alone first goes on depositing at 175 °C in rev-vdW-DF2. Only bare C atoms and chains become graphite, so any other fragments can jam the face, and delay that by over 100 K. TiCl3 leaves as fast as its vapour pressure in the model allows at 200 °C in r²SCAN+rVV10. That rate is an upper bound, and the pressure can be several powers of ten off, so any etching, onset or end of growth there is unsure. Near or below the simulated amounts of C*, DFT's layers rebuild the face or react, so their saturation is unsure, and a real face may go on reacting."}, {"member": "Ti(CH3CH(CH3)O)4", "note": "None up to 923 K in RPBE. With shared crowding, 348 K. The precursor's carbon has no sink in the model's main runs, so any that stays shuts the face, and limits the growth by assumption. A lack of deposition by the precursor alone, or a window's upper end, is therefore no sign that it's stable. In the other limit, if its carbon can also become graphite with no barrier, which may be too easy, the precursor alone still stops up to 650 °C in rev-vdW-DF2. Other residues, or fragments that don't reach bare C, can still shut the face, so that is no sign of stability either. Near or below the simulated amounts of C* and O*, DFT's layers rebuild the face or react, so their saturation is unsure, and a real face may go on reacting.", "rev-vdW-DF2": 498.0, "r²SCAN+rVV10": 573.0, "optB88-vdW": 523.0}, {"member": "Ti(N(CH3)2)2Cl2", "note": "None up to 923 K in RPBE. Perhaps lower in rev-vdW-DF2, r²SCAN+rVV10 and optB88-vdW. Any metal from the precursor by itself grows at this compound face's rates, though it would soon cover the face, so such growth may be false. The precursor's carbon has no sink in the model's main runs, so any that stays shuts the face, and limits the growth by assumption. A lack of deposition by the precursor alone, or a window's upper end, is therefore no sign that it's stable. In the other limit, if its carbon can also become graphite with no barrier, which may be too easy, the precursor alone first goes on depositing at 400 °C in rev-vdW-DF2. Only bare C atoms and chains become graphite, so any other fragments can jam the face, and delay that by over 100 K. Near or below the simulated amounts of C* and N*, DFT's layers rebuild the face or react, so their saturation is unsure, and a real face may go on reacting.", "rev-vdW-DF2": 323.0, "r²SCAN+rVV10": 323.0, "optB88-vdW": 323.0}, {"member": "Ti(N(CH3)2)3Cp", "note": "None up to 923 K in RPBE. Perhaps lower in rev-vdW-DF2 and r²SCAN+rVV10. With shared crowding, 348 K. The precursor's carbon has no sink in the model's main runs, so any that stays shuts the face, and limits the growth by assumption. A lack of deposition by the precursor alone, or a window's upper end, is therefore no sign that it's stable. In the other limit, if its carbon can also become graphite with no barrier, which may be too easy, the precursor alone still stops up to 650 °C in rev-vdW-DF2. Other residues, or fragments that don't reach bare C, can still shut the face, so that is no sign of stability either. Near or below the simulated amounts of C*, DFT's layers rebuild the face or react, so their saturation is unsure, and a real face may go on reacting.", "rev-vdW-DF2": 323.0, "r²SCAN+rVV10": 323.0, "optB88-vdW": 348.0}, {"member": "Ti(N(CH3)2)4", "note": "None up to 923 K in RPBE. The precursor's carbon has no sink in the model's main runs, so any that stays shuts the face, and limits the growth by assumption. A lack of deposition by the precursor alone, or a window's upper end, is therefore no sign that it's stable. In the other limit, if its carbon can also become graphite with no barrier, which may be too easy, the precursor alone still stops up to 650 °C in rev-vdW-DF2. Other residues, or fragments that don't reach bare C, can still shut the face, so that is no sign of stability either. Near or below the simulated amounts of C* and N*, DFT's layers rebuild the face or react, so their saturation is unsure, and a real face may go on reacting."}, {"member": "TiCpCl3", "note": "None up to 923 K in RPBE. With shared crowding, 698 K. The precursor's carbon has no sink in the model's main runs, so any that stays shuts the face, and limits the growth by assumption. A lack of deposition by the precursor alone, or a window's upper end, is therefore no sign that it's stable. In the other limit, if its carbon can also become graphite with no barrier, which may be too easy, the precursor alone first goes on depositing at 425 °C in rev-vdW-DF2. Only bare C atoms and chains become graphite, so any other fragments can jam the face, and delay that by over 100 K.", "rev-vdW-DF2": 548.0, "r²SCAN+rVV10": 573.0, "optB88-vdW": 573.0}]}, {"quantity": "the lowest temperature at which the precursor by itself goes on depositing if its carbon can also become graphite with no barrier, in K", "methods_and_checks": ["Our own mean-field simulations of thermal ALD on one face of the film, every 25 °C from 50 to 650 °C, with rate constants from plane-wave DFT: rev-vdW-DF2's structures and vibrations, and each functional's single points. Doses are 10 Pa of the precursor for 2 s and 100 Pa of each co-reactant for 10 s. optB88-vdW is close kin to rev-vdW-DF2, and RPBE has no dispersion, which can give a molecule a false barrier to landing. The model has only the film's own surface and buries free carbon only where a quantity says so, so it can miss the decomposition that ends a real window. It assumes that by-products never return, so that an uphill cycle can run, that a dose of Si or B limits itself, and that just one layer of a compound film can react in a cycle, and mixes freely. It also assumes that H and a co-reactant's own species don't crowd the precursor's, though in DFT's layers they do. Many windows rest on that, so a note gives rev-vdW-DF2's value with shared crowding where it differs. Each cycle has its own list of steps, whose choice can change a carbon-bearing precursor's growth hundreds of times, and decide whether there is any. A full layer can jam, since a step's products need their whole size in it, which can give a false lack of growth. Growth can be very sensitive to those sizes: making one residue 7% smaller cut one cycle's a hundredfold, and giving fragments that differ only in H their own sizes, in place of one, moved some onsets by over 200 K, in several functionals alike. Growth counts as the film's where it's near its composition, the precursor doesn't go on depositing with its residues, and no one foreign solid stays favoured, with over one atom a nm² of its foreign elements on the face, through all the doses (in unlimited growth, the precursor's) of the last cycle, or of most of the last ones where they swing. One usually is after some dose, so a real film may be impure. Growth doesn't count as self-limited where a longer dose of the precursor, or of a co-reactant with Al or Zn, was found to raise the deposit steeply, to several layers. All four functionals put every checked deposition from a halide, a carbonyl or RuO4 too far uphill, by about half of its enthalpy's mean size, so a lack of growth, or etching, may be false even where they agree. This model missed our pass mark against published processes (70% of each outcome right, and temperatures within 50 K, better than guessing their median and 75% in order). So did an earlier version, whose cases guided its changes. It ran at its own doses, on flat faces, and is fitted to no case, but wasn't built blind to any. Growth counted, self-limited or not, at any temperature that the paper tried, unless one foreign solid stayed favoured. The figures are rev-vdW-DF2's. Its new cases are too few for a pass. Of 6 processes that grew the metal, it grew it in 3, but all of those are just old cases with one more dose. In 6 that grew an oxide or a nitride, it grew no metal, but nothing else either. For 7 precursors, its temperatures of decomposition were a mean 219 K from the published ones (42% of the absolute temperature; +162 K with its sign), or 120 K (23%; +40 K) if their carbon can become graphite, against 85 K for guessing their median. Many of the published ones are only upper bounds, and one is disputed. On the old cases, which are no test of the changes, it grew the metal in 19 of the 24 that did (RPBE in 4, and rev-vdW-DF2 in 2 if every adsorbate crowds every other), and wrongly in 3 of the 11 that didn't. It was off by 78 K (16%; +58 K) in 18 lowest reported temperatures of growth, against 47 K for guessing, and by 267 K (50%; +255 K) in 8 of decomposition, or 126 K (24%; +37 K) with graphite, against 86 K. Temperatures outside 50 to 650 °C count as those ends, and without graphite 9 of the 15 precursors didn't decompose below 650 °C. Most of the processes that grew the metal burn the ligands of Ru, Rh or Ir, and none confirms the model's growth from a chloride, or of a silicide or an aluminide. The model also missed our pass mark on published processes for Co, Cu, Ni, Pt, W and four nitrides, with no silicide or aluminide among them. They were listed beforehand, but the model was then changed after runs on closely related cycles, and a few weren't calculated. In rev-vdW-DF2 it grew the metal in 13 of 15 that did (7 if every adsorbate crowds every other, and 4 in RPBE), though two of those were only a Cu precursor's own decomposition. The count stayed at 13 until more of nitrogen's steps were added, which made it 14, but that came after these results had been seen, so the gain is no test. It grew the metal in just 2 of 12 more that had been set aside as poorer tests. It grew a conducting nitride in 2 of 10 that did, and only from 450 °C. Of 28 that gave an oxide, another nitride or nothing, it wrongly grew the conductor in 11 (4 with that crowding), and nothing in 14. With O₂ or O₃ as the only co-reactant, all 12 processes of Co, Cu, Ni and W really gave oxides, but it gave the metal in 7. It was off by a mean 122 K (23% of the absolute temperature; +89 K with its sign) in 11 lowest reported temperatures of growth, most of all on the nitrides, against 79 K for guessing their median. In 11 temperatures of decomposition, many only bounds and none on Cu or Ni, it was off by 264 K (51%; +264 K), or 135 K (26%; +84 K) with graphite, against 66 K. Those figures count as 650 °C the 2 that didn't grow below that, and the 7 that didn't decompose (1 with graphite)."], "members": [{"member": "Ti(C6H6)2", "note": "No temperature can be given in RPBE. With shared crowding, 648 K. The precursor's carbon has no sink in the model's main runs, so any that stays shuts the face, and limits the growth by assumption. A lack of deposition by the precursor alone, or a window's upper end, is therefore no sign that it's stable. In the other limit, if its carbon can also become graphite with no barrier, which may be too easy, the precursor alone first goes on depositing at 325 °C in rev-vdW-DF2. Only bare C atoms and chains become graphite, so any other fragments can jam the face, and delay that by over 100 K. Near or below the simulated amounts of C*, DFT's layers rebuild the face or react, so their saturation is unsure, and a real face may go on reacting.", "rev-vdW-DF2": 598.0, "r²SCAN+rVV10": 648.0, "optB88-vdW": 598.0}, {"member": "Ti(CH3)Cl3", "note": "With shared crowding, 498 K. Any metal from the precursor by itself grows at this compound face's rates, though it would soon cover the face, so such growth may be false. The precursor's carbon has no sink in the model's main runs, so any that stays shuts the face, and limits the growth by assumption. A lack of deposition by the precursor alone, or a window's upper end, is therefore no sign that it's stable. In the other limit, if its carbon can also become graphite with no barrier, which may be too easy, the precursor alone first goes on depositing at 175 °C in rev-vdW-DF2. Only bare C atoms and chains become graphite, so any other fragments can jam the face, and delay that by over 100 K. TiCl3 leaves as fast as its vapour pressure in the model allows at 200 °C in r²SCAN+rVV10. That rate is an upper bound, and the pressure can be several powers of ten off, so any etching, onset or end of growth there is unsure. Near or below the simulated amounts of C*, DFT's layers rebuild the face or react, so their saturation is unsure, and a real face may go on reacting.", "rev-vdW-DF2": 448.0, "optB88-vdW": 448.0}, {"member": "Ti(CH3CH(CH3)O)4", "note": "No temperature can be given in rev-vdW-DF2, r²SCAN+rVV10, optB88-vdW and RPBE. The precursor's carbon has no sink in the model's main runs, so any that stays shuts the face, and limits the growth by assumption. A lack of deposition by the precursor alone, or a window's upper end, is therefore no sign that it's stable. In the other limit, if its carbon can also become graphite with no barrier, which may be too easy, the precursor alone still stops up to 650 °C in rev-vdW-DF2. Other residues, or fragments that don't reach bare C, can still shut the face, so that is no sign of stability either. Near or below the simulated amounts of C* and O*, DFT's layers rebuild the face or react, so their saturation is unsure, and a real face may go on reacting."}, {"member": "Ti(N(CH3)2)2Cl2", "note": "No temperature can be given in RPBE. With shared crowding, 623 K. Any metal from the precursor by itself grows at this compound face's rates, though it would soon cover the face, so such growth may be false. The precursor's carbon has no sink in the model's main runs, so any that stays shuts the face, and limits the growth by assumption. A lack of deposition by the precursor alone, or a window's upper end, is therefore no sign that it's stable. In the other limit, if its carbon can also become graphite with no barrier, which may be too easy, the precursor alone first goes on depositing at 400 °C in rev-vdW-DF2. Only bare C atoms and chains become graphite, so any other fragments can jam the face, and delay that by over 100 K. Near or below the simulated amounts of C* and N*, DFT's layers rebuild the face or react, so their saturation is unsure, and a real face may go on reacting.", "rev-vdW-DF2": 673.0, "r²SCAN+rVV10": 798.0, "optB88-vdW": 648.0}, {"member": "Ti(N(CH3)2)3Cp", "note": "No temperature can be given in rev-vdW-DF2, r²SCAN+rVV10, optB88-vdW and RPBE. The precursor's carbon has no sink in the model's main runs, so any that stays shuts the face, and limits the growth by assumption. A lack of deposition by the precursor alone, or a window's upper end, is therefore no sign that it's stable. In the other limit, if its carbon can also become graphite with no barrier, which may be too easy, the precursor alone still stops up to 650 °C in rev-vdW-DF2. Other residues, or fragments that don't reach bare C, can still shut the face, so that is no sign of stability either. Near or below the simulated amounts of C*, DFT's layers rebuild the face or react, so their saturation is unsure, and a real face may go on reacting."}, {"member": "Ti(N(CH3)2)4", "note": "No temperature can be given in rev-vdW-DF2, r²SCAN+rVV10, optB88-vdW and RPBE. The precursor's carbon has no sink in the model's main runs, so any that stays shuts the face, and limits the growth by assumption. A lack of deposition by the precursor alone, or a window's upper end, is therefore no sign that it's stable. In the other limit, if its carbon can also become graphite with no barrier, which may be too easy, the precursor alone still stops up to 650 °C in rev-vdW-DF2. Other residues, or fragments that don't reach bare C, can still shut the face, so that is no sign of stability either. Near or below the simulated amounts of C* and N*, DFT's layers rebuild the face or react, so their saturation is unsure, and a real face may go on reacting."}, {"member": "TiCpCl3", "note": "No temperature can be given in RPBE. With shared crowding, 723 K. The precursor's carbon has no sink in the model's main runs, so any that stays shuts the face, and limits the growth by assumption. A lack of deposition by the precursor alone, or a window's upper end, is therefore no sign that it's stable. In the other limit, if its carbon can also become graphite with no barrier, which may be too easy, the precursor alone first goes on depositing at 425 °C in rev-vdW-DF2. Only bare C atoms and chains become graphite, so any other fragments can jam the face, and delay that by over 100 K.", "rev-vdW-DF2": 698.0, "r²SCAN+rVV10": 773.0, "optB88-vdW": 698.0}]}, {"quantity": "the width of the film's window of self-limited growth up to 400 °C, in K (25 for each temperature in it)", "methods_and_checks": ["Our own mean-field simulations of thermal ALD on one face of the film, every 25 °C from 50 to 650 °C, with rate constants from plane-wave DFT: rev-vdW-DF2's structures and vibrations, and each functional's single points. Doses are 10 Pa of the precursor for 2 s and 100 Pa of each co-reactant for 10 s. optB88-vdW is close kin to rev-vdW-DF2, and RPBE has no dispersion, which can give a molecule a false barrier to landing. The model has only the film's own surface and buries free carbon only where a quantity says so, so it can miss the decomposition that ends a real window. It assumes that by-products never return, so that an uphill cycle can run, that a dose of Si or B limits itself, and that just one layer of a compound film can react in a cycle, and mixes freely. It also assumes that H and a co-reactant's own species don't crowd the precursor's, though in DFT's layers they do. Many windows rest on that, so a note gives rev-vdW-DF2's value with shared crowding where it differs. Each cycle has its own list of steps, whose choice can change a carbon-bearing precursor's growth hundreds of times, and decide whether there is any. A full layer can jam, since a step's products need their whole size in it, which can give a false lack of growth. Growth can be very sensitive to those sizes: making one residue 7% smaller cut one cycle's a hundredfold, and giving fragments that differ only in H their own sizes, in place of one, moved some onsets by over 200 K, in several functionals alike. Growth counts as the film's where it's near its composition, the precursor doesn't go on depositing with its residues, and no one foreign solid stays favoured, with over one atom a nm² of its foreign elements on the face, through all the doses (in unlimited growth, the precursor's) of the last cycle, or of most of the last ones where they swing. One usually is after some dose, so a real film may be impure. Growth doesn't count as self-limited where a longer dose of the precursor, or of a co-reactant with Al or Zn, was found to raise the deposit steeply, to several layers. All four functionals put every checked deposition from a halide, a carbonyl or RuO4 too far uphill, by about half of its enthalpy's mean size, so a lack of growth, or etching, may be false even where they agree. This model missed our pass mark against published processes (70% of each outcome right, and temperatures within 50 K, better than guessing their median and 75% in order). So did an earlier version, whose cases guided its changes. It ran at its own doses, on flat faces, and is fitted to no case, but wasn't built blind to any. Growth counted, self-limited or not, at any temperature that the paper tried, unless one foreign solid stayed favoured. The figures are rev-vdW-DF2's. Its new cases are too few for a pass. Of 6 processes that grew the metal, it grew it in 3, but all of those are just old cases with one more dose. In 6 that grew an oxide or a nitride, it grew no metal, but nothing else either. For 7 precursors, its temperatures of decomposition were a mean 219 K from the published ones (42% of the absolute temperature; +162 K with its sign), or 120 K (23%; +40 K) if their carbon can become graphite, against 85 K for guessing their median. Many of the published ones are only upper bounds, and one is disputed. On the old cases, which are no test of the changes, it grew the metal in 19 of the 24 that did (RPBE in 4, and rev-vdW-DF2 in 2 if every adsorbate crowds every other), and wrongly in 3 of the 11 that didn't. It was off by 78 K (16%; +58 K) in 18 lowest reported temperatures of growth, against 47 K for guessing, and by 267 K (50%; +255 K) in 8 of decomposition, or 126 K (24%; +37 K) with graphite, against 86 K. Temperatures outside 50 to 650 °C count as those ends, and without graphite 9 of the 15 precursors didn't decompose below 650 °C. Most of the processes that grew the metal burn the ligands of Ru, Rh or Ir, and none confirms the model's growth from a chloride, or of a silicide or an aluminide. The model also missed our pass mark on published processes for Co, Cu, Ni, Pt, W and four nitrides, with no silicide or aluminide among them. They were listed beforehand, but the model was then changed after runs on closely related cycles, and a few weren't calculated. In rev-vdW-DF2 it grew the metal in 13 of 15 that did (7 if every adsorbate crowds every other, and 4 in RPBE), though two of those were only a Cu precursor's own decomposition. The count stayed at 13 until more of nitrogen's steps were added, which made it 14, but that came after these results had been seen, so the gain is no test. It grew the metal in just 2 of 12 more that had been set aside as poorer tests. It grew a conducting nitride in 2 of 10 that did, and only from 450 °C. Of 28 that gave an oxide, another nitride or nothing, it wrongly grew the conductor in 11 (4 with that crowding), and nothing in 14. With O₂ or O₃ as the only co-reactant, all 12 processes of Co, Cu, Ni and W really gave oxides, but it gave the metal in 7. It was off by a mean 122 K (23% of the absolute temperature; +89 K with its sign) in 11 lowest reported temperatures of growth, most of all on the nitrides, against 79 K for guessing their median. In 11 temperatures of decomposition, many only bounds and none on Cu or Ni, it was off by 264 K (51%; +264 K), or 135 K (26%; +84 K) with graphite, against 66 K. Those figures count as 650 °C the 2 that didn't grow below that, and the 7 that didn't decompose (1 with graphite)."], "members": [{"member": "Ti(C6H6)2", "note": "The precursor's carbon has no sink in the model's main runs, so any that stays shuts the face, and limits the growth by assumption. A lack of deposition by the precursor alone, or a window's upper end, is therefore no sign that it's stable. In the other limit, if its carbon can also become graphite with no barrier, which may be too easy, the precursor alone first goes on depositing at 325 °C in rev-vdW-DF2. Only bare C atoms and chains become graphite, so any other fragments can jam the face, and delay that by over 100 K. Near or below the simulated amounts of C*, DFT's layers rebuild the face or react, so their saturation is unsure, and a real face may go on reacting.", "rev-vdW-DF2": 0.0, "r²SCAN+rVV10": 0.0, "optB88-vdW": 0.0, "RPBE": 0.0}, {"member": "Ti(CH3)Cl3", "note": "Any metal from the precursor by itself grows at this compound face's rates, though it would soon cover the face, so such growth may be false. The precursor's carbon has no sink in the model's main runs, so any that stays shuts the face, and limits the growth by assumption. A lack of deposition by the precursor alone, or a window's upper end, is therefore no sign that it's stable. In the other limit, if its carbon can also become graphite with no barrier, which may be too easy, the precursor alone first goes on depositing at 175 °C in rev-vdW-DF2. Only bare C atoms and chains become graphite, so any other fragments can jam the face, and delay that by over 100 K. TiCl3 leaves as fast as its vapour pressure in the model allows at 200 to 250 °C in r²SCAN+rVV10. That rate is an upper bound, and the pressure can be several powers of ten off, so any etching, onset or end of growth there is unsure. In rev-vdW-DF2 at 175 to 350 °C a dose converts or removes nearly all of the main solid in the one layer within reach, so with a deeper reach it might go on. Near or below the simulated amounts of C*, DFT's layers rebuild the face or react, so their saturation is unsure, and a real face may go on reacting.", "rev-vdW-DF2": 0.0, "r²SCAN+rVV10": 0.0, "optB88-vdW": 0.0, "RPBE": 0.0}, {"member": "Ti(CH3CH(CH3)O)4", "note": "The precursor's carbon has no sink in the model's main runs, so any that stays shuts the face, and limits the growth by assumption. A lack of deposition by the precursor alone, or a window's upper end, is therefore no sign that it's stable. In the other limit, if its carbon can also become graphite with no barrier, which may be too easy, the precursor alone still stops up to 650 °C in rev-vdW-DF2. Other residues, or fragments that don't reach bare C, can still shut the face, so that is no sign of stability either. Near or below the simulated amounts of C* and O*, DFT's layers rebuild the face or react, so their saturation is unsure, and a real face may go on reacting.", "rev-vdW-DF2": 0.0, "r²SCAN+rVV10": 0.0, "optB88-vdW": 0.0, "RPBE": 0.0}, {"member": "Ti(N(CH3)2)2Cl2", "note": "Any metal from the precursor by itself grows at this compound face's rates, though it would soon cover the face, so such growth may be false. The precursor's carbon has no sink in the model's main runs, so any that stays shuts the face, and limits the growth by assumption. A lack of deposition by the precursor alone, or a window's upper end, is therefore no sign that it's stable. In the other limit, if its carbon can also become graphite with no barrier, which may be too easy, the precursor alone first goes on depositing at 400 °C in rev-vdW-DF2. Only bare C atoms and chains become graphite, so any other fragments can jam the face, and delay that by over 100 K. No calculated solid limits how fast AlH3 can leave, so that volatility is assumed. Near or below the simulated amounts of C* and N*, DFT's layers rebuild the face or react, so their saturation is unsure, and a real face may go on reacting.", "rev-vdW-DF2": 0.0, "r²SCAN+rVV10": 0.0, "optB88-vdW": 0.0, "RPBE": 0.0}, {"member": "Ti(N(CH3)2)3Cp", "note": "The precursor's carbon has no sink in the model's main runs, so any that stays shuts the face, and limits the growth by assumption. A lack of deposition by the precursor alone, or a window's upper end, is therefore no sign that it's stable. In the other limit, if its carbon can also become graphite with no barrier, which may be too easy, the precursor alone still stops up to 650 °C in rev-vdW-DF2. Other residues, or fragments that don't reach bare C, can still shut the face, so that is no sign of stability either. Near or below the simulated amounts of C*, DFT's layers rebuild the face or react, so their saturation is unsure, and a real face may go on reacting.", "rev-vdW-DF2": 0.0, "r²SCAN+rVV10": 0.0, "optB88-vdW": 0.0, "RPBE": 0.0}, {"member": "Ti(N(CH3)2)4", "note": "The precursor's carbon has no sink in the model's main runs, so any that stays shuts the face, and limits the growth by assumption. A lack of deposition by the precursor alone, or a window's upper end, is therefore no sign that it's stable. In the other limit, if its carbon can also become graphite with no barrier, which may be too easy, the precursor alone still stops up to 650 °C in rev-vdW-DF2. Other residues, or fragments that don't reach bare C, can still shut the face, so that is no sign of stability either. Near or below the simulated amounts of C* and N*, DFT's layers rebuild the face or react, so their saturation is unsure, and a real face may go on reacting.", "rev-vdW-DF2": 0.0, "r²SCAN+rVV10": 0.0, "optB88-vdW": 0.0, "RPBE": 0.0}, {"member": "TiBr4", "note": "TiBr3 leaves as fast as its vapour pressure in the model allows at 175 to 200 °C in rev-vdW-DF2; 200 to 275 °C in r²SCAN+rVV10; 200 to 275 °C in optB88-vdW. That rate is an upper bound, and the pressure can be several powers of ten off, so any etching, onset or end of growth there is unsure. In rev-vdW-DF2 at 250 to 375 °C a dose converts or removes nearly all of the main solid in the one layer within reach, so with a deeper reach it might go on. Near or below the simulated amounts of C*, DFT's layers rebuild the face or react, so their saturation is unsure, and a real face may go on reacting.", "rev-vdW-DF2": 0.0, "r²SCAN+rVV10": 0.0, "optB88-vdW": 0.0, "RPBE": 0.0}, {"member": "TiCl4", "note": "TiCl3 leaves as fast as its vapour pressure in the model allows at 175 to 225 °C in rev-vdW-DF2; 200 to 300 °C in r²SCAN+rVV10; 225 to 300 °C in optB88-vdW. That rate is an upper bound, and the pressure can be several powers of ten off, so any etching, onset or end of growth there is unsure. In rev-vdW-DF2 at 200 to 375 °C a dose converts or removes nearly all of the main solid in the one layer within reach, so with a deeper reach it might go on. Near or below the simulated amounts of C* and Cl*, DFT's layers rebuild the face or react, so their saturation is unsure, and a real face may go on reacting.", "rev-vdW-DF2": 0.0, "r²SCAN+rVV10": 0.0, "optB88-vdW": 0.0, "RPBE": 0.0}, {"member": "TiCpCl3", "note": "The precursor's carbon has no sink in the model's main runs, so any that stays shuts the face, and limits the growth by assumption. A lack of deposition by the precursor alone, or a window's upper end, is therefore no sign that it's stable. In the other limit, if its carbon can also become graphite with no barrier, which may be too easy, the precursor alone first goes on depositing at 425 °C in rev-vdW-DF2. Only bare C atoms and chains become graphite, so any other fragments can jam the face, and delay that by over 100 K.", "rev-vdW-DF2": 0.0, "r²SCAN+rVV10": 0.0, "optB88-vdW": 0.0, "RPBE": 0.0}, {"member": "TiF4", "note": "AlF or AlF3 or TiF3 leaves as fast as its vapour pressure in the model allows at 275 to 375 °C in rev-vdW-DF2; 375 to 575 °C in r²SCAN+rVV10; 275 to 425 °C in optB88-vdW. That rate is an upper bound, and the pressure can be several powers of ten off, so any etching, onset or end of growth there is unsure. In rev-vdW-DF2 at 225 to 400 °C a dose converts or removes nearly all of the main solid in the one layer within reach, so with a deeper reach it might go on. Near or below the simulated amounts of C*, DFT's layers rebuild the face or react, so their saturation is unsure, and a real face may go on reacting.", "rev-vdW-DF2": 0.0, "r²SCAN+rVV10": 0.0, "optB88-vdW": 0.0, "RPBE": 0.0}, {"member": "TiI4", "note": "TiI3 (which is assumed to be as volatile as TiBr3) leaves as fast as its vapour pressure in the model allows at 200 to 225 °C in r²SCAN+rVV10; 200 to 225 °C in optB88-vdW. That rate is an upper bound, and the pressure can be several powers of ten off, so any etching, onset or end of growth there is unsure. In rev-vdW-DF2 at 250 to 350 °C a dose converts or removes nearly all of the main solid in the one layer within reach, so with a deeper reach it might go on. Near or below the simulated amounts of C*, DFT's layers rebuild the face or react, so their saturation is unsure, and a real face may go on reacting.", "rev-vdW-DF2": 0.0, "r²SCAN+rVV10": 0.0, "optB88-vdW": 0.0, "RPBE": 0.0}], "agreement": {"margin": 25.0, "all methods but RPBE": {"on_each_member's_sign": {"agree": 0, "disagree": 0, "too_close_to_tell": 11}, "on_each_pair's_order": {"agree": 0, "disagree": 0, "too_close_to_tell": 55}}, "all methods": {"on_each_member's_sign": {"agree": 0, "disagree": 0, "too_close_to_tell": 11}, "on_each_pair's_order": {"agree": 0, "disagree": 0, "too_close_to_tell": 55}}, "r²SCAN+rVV10 against rev-vdW-DF2": {"on_each_member's_sign": {"agree": 0, "disagree": 0, "too_close_to_tell": 11}, "on_each_pair's_order": {"agree": 0, "disagree": 0, "too_close_to_tell": 55}, "mean_difference": 0.0, "mean_absolute_difference_as_percent_of_the_mean_size": null, "mean_absolute_difference_in_changes_between_members_as_percent_of_their_mean_size": null}, "optB88-vdW against rev-vdW-DF2": {"on_each_member's_sign": {"agree": 0, "disagree": 0, "too_close_to_tell": 11}, "on_each_pair's_order": {"agree": 0, "disagree": 0, "too_close_to_tell": 55}, "mean_difference": 0.0, "mean_absolute_difference_as_percent_of_the_mean_size": null, "mean_absolute_difference_in_changes_between_members_as_percent_of_their_mean_size": null}, "RPBE against rev-vdW-DF2": {"on_each_member's_sign": {"agree": 0, "disagree": 0, "too_close_to_tell": 11}, "on_each_pair's_order": {"agree": 0, "disagree": 0, "too_close_to_tell": 55}, "mean_difference": 0.0, "mean_absolute_difference_as_percent_of_the_mean_size": null, "mean_absolute_difference_in_changes_between_members_as_percent_of_their_mean_size": null}}}]}